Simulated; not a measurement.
{"property": "local vibrational modes of a defect", "host": "4H-SiC", "formula": "SiC", "defect": "an interstitial F", "symbol": "F_i", "charge": "-1", "space_group_of_the_host": "P6_3mc", "series": ["Local modes of an interstitial atom in 4H-SiC", "Local modes of F_i in 4H-SiC, by charge", "Local modes of F_i(-1) across hosts"], "method": "Every value is calculated by DFT, and not measured, in the plane-wave PAW program VASP 6.6.1, and is in the meta-GGA r²SCAN unless it's under another method's name. The cell has 96 sites, on the lattice of r²SCAN in our DFT code, with one mean-value k-point, a cutoff of 500 eV and the PAW files C_GW_new, F_GW_new and Si. Its charge has a uniform background, and its forces no correction for that. Each run began with a rough one in PBEsol, from neutral atoms, whose mismatch in charge can set off a BRMIX warning there. The form and spin that it starts from were the lowest at this charge in HSE06, in a search of many sites, shapes and spins in our DFT code, on an earlier build, in which this charge is stable for some Fermi levels. That leaves out states whose carrier spreads into the host's bands. Such a search misses a lower form in about 4% of cases. r²SCAN relaxed that start, and moved the light atom (F#1) by ±0.02 Å along three axes. The other force constants began as the perfect supercell's in r²SCAN, with guessed springs for new bonds. Those that a local mode needs were then calculated, by further moves along it, until at least 95% of it lay along calculated moves. That analysis is by our own code. To compare methods, the screened hybrid HSE06 and the GGAs PBEsol and RPBE were each set to relax the defect in that cell, and to move it there along the highest of those modes, up to three (only the highest of a degenerate set), allowing for a small change in their shape. All keep that one lattice. Each method's own would change its values. There is no dispersion term, spin–orbit coupling, temperature or zero-point expansion of the lattice.", "lab_check": "For modes of heavier atoms, r²SCAN passed a check against 45 measured lines in semiconductors, with none in an oxide. It found no mode for one. Its harmonic values of the rest were 2.0% off on average and 9% at worst, and its changes between defects in one host were 8% off, with the right sign in 269 of the 270 that were over 3%. HSE06 was about 2% off, and PBEsol and RPBE 3 to 4% too low. Over both H and heavier atoms, 45 isotope shifts were 4.6% off. Most of the measured lines were read in abstracts, reviews and tables, and no mode in a gap of the host's bands was among them.", "known_error": "In 95 defects in oxides, nitrides and other crystals with wide gaps, a cell of about twice this size changed local modes by 0.5% on average and 2.6% at most, but for one that relaxed otherwise. A 2×2×2 k-mesh changed those of about 120 defects by 0.2% on average and 3% at most. Harder PAW files at 950 eV changed 115 defects' modes by 0.5% on average and 7% at most. Moving every atom changed three defects' by at most 0.2%. A mode near a band's edge can count as local in one cell and not in another, and one can be missed if it's weakly localised, above all in a gap, or if it lies mostly on a displaced neighbour. Under 1,000 cm⁻¹ HSE06's values, which come from its forces, are now and then rough. ", "definitions": "A local mode here lies outside the perfect crystal's phonon bands (over 1% above their top, or in a gap and 2.5% clear of them), and has at least 30% of its kinetic energy on the light atoms and their neighbours. The defect's other atoms may have modes of their own, which are given apart, and only where they were calculated and lie over 2% above the bands. The point group is that of the atoms within about 3 Å of the defect, to 0.05 Å. Modes that it makes degenerate are given as one, at their mean, since the cell's shape and its k-points can split them, and can lower the point group too. Wavenumbers are harmonic unless they're called anharmonic, and are for each element's commonest isotope. Whether a mode shows in infrared absorption or Raman scattering isn't calculated. A light atom's force constants and own wavenumbers are with every other atom held, along its three principal axes, and aren't lines of a spectrum. Its quartiles are those of the wavenumbers among which its kinetic energy along that axis is shared once all atoms move. Inside the host's bands these are rough, since they rest mostly on the perfect crystal's force constants, and are no sharp lines. A small v is a vacancy.", "notes": ["It may have further local modes, whose calculation didn't settle."], "structure_in_r²SCAN": {"shape": "One F lies between the sites, with 3 Si at 1.86 to 1.87 Å and 6 C at 2.26 to 2.29 Å.", "point_group": "C3v", "atoms_Å": {"F#1": "0.000 0.000 0.000", "Si#2": "-0.001 -1.752 -0.634", "Si#3": "1.518 0.880 -0.634", "Si#4": "-1.521 0.880 -0.634", "C#5": "-0.001 -1.847 1.306", "C#6": "1.601 0.928 1.304", "C#7": "-1.604 0.927 1.304", "C#8": "1.614 -0.930 -1.327", "C#9": "-1.617 -0.929 -1.327", "C#10": "-0.002 1.867 -1.326"}, "largest_force_left_eV/Å": 0.009}, "electrons_in_r²SCAN": {"net_spin_μB": 0, "least_gap_within_one_spin_at_the_k_point_eV": 3.08, "energies_of_other_net_spins_above_it_unrelaxed_eV": {"2 μB": 3.06}}, "top_of_the_host's_phonon_bands_in_r²SCAN": "956 cm⁻¹, from the force constants of a perfect cell of 160 sites. Those lack the long-range field of the longest longitudinal optical waves, which may lie higher, or in a gap. Without that field a gap among the optical bands can also close, and a mode in it then isn't listed.", "local_modes": [{"r²SCAN_wavenumber_cm⁻¹": 976, "degeneracy": 1, "lies": "2% above the host's phonon bands, but so near them that the longest longitudinal optical waves, which the cell lacks, may reach it", "motion": "It's mostly a motion of other atoms, with under a tenth of its kinetic energy on F#1.", "shares_of_its_kinetic_energy": {"C#5": 0.26, "C#6": 0.24, "C#7": 0.22}, "moves_for_a_longest_of_1": {"F#1": "0.00 0.01 -0.17", "Si#2": "0.00 0.08 0.01", "Si#3": "-0.07 -0.04 0.01", "Si#4": "0.07 -0.04 0.01", "C#5": "0.00 -0.93 0.38", "C#6": "0.76 0.44 0.36", "C#7": "-0.73 0.43 0.34", "C#8": "0.12 -0.07 -0.19", "C#9": "-0.11 -0.07 -0.19", "C#10": "0.00 0.12 -0.18"}, "changes_of_bonds_with_those_moves": {"F#1–Si#2": -0.13, "F#1–Si#3": -0.14, "F#1–Si#4": -0.15, "F#1–C#5": 1.08, "F#1–C#6": 1.03, "F#1–C#7": 0.98, "F#1–C#8": 0.13, "F#1–C#9": 0.12}, "by_method_cm⁻¹": {"r²SCAN": 976, "HSE06": 983, "PBEsol": 956, "RPBE": 964}, "methods'_range_as_%_of_their_mean": 2.8}, {"r²SCAN_wavenumber_cm⁻¹": 711, "degeneracy": 2, "split_in_this_cell_into_cm⁻¹": [712, 709], "lies": "in the gap between the host's phonon bands, from 627 to 740 cm⁻¹", "motion": "It's mostly a motion of other atoms, with under a tenth of its kinetic energy on F#1.", "shares_of_its_kinetic_energy": {"C#5": 0.24, "C#7": 0.21, "C#6": 0.19, "Si#2": 0.02, "Si#3": 0.02, "Si#4": 0.02}, "by_method_cm⁻¹": {"r²SCAN": 712, "HSE06": 718, "PBEsol": 701, "RPBE": 703}, "methods'_range_as_%_of_their_mean": 2.4}], "light_atoms_in_r²SCAN": [{"atom": "F#1", "neighbours_Å": {"Si#2": 1.863, "Si#3": 1.866, "Si#4": 1.868, "C#5": 2.262, "C#6": 2.264, "C#7": 2.265, "C#8": 2.287, "C#9": 2.288, "C#10": 2.29}, "principal_axes": [{"axis": "-0.19 -0.98 -0.01", "force_constant_eV/Å²": 16.8, "own_wavenumber_cm⁻¹": 491, "quartiles_cm⁻¹": [360, 440, 460]}, {"axis": "-0.98 0.19 0.01", "force_constant_eV/Å²": 16.6, "own_wavenumber_cm⁻¹": 487, "quartiles_cm⁻¹": [360, 470, 470]}, {"axis": "0.01 -0.01 1.00", "force_constant_eV/Å²": 14.9, "own_wavenumber_cm⁻¹": 461, "quartiles_cm⁻¹": [330, 390, 490]}]}], "bonds_by_method_Å": {"mean from F#1 to Si#2, Si#3 and Si#4": {"r²SCAN": 1.866, "HSE06": 1.867, "PBEsol": 1.877, "RPBE": 1.881}}, "host_crystal": {"primitive_cell_Å": ["3.0779 0.0000 0.0000", "-1.5390 2.6655 0.0000", "0.0000 0.0000 10.0772"], "supercell_matrices": {"96 sites": [[4, 2, 0], [-2, 2, 0], [1, 2, 1]]}}, "run_times": ["r²SCAN relaxation, force constants and local modes, in VASP, in the small cell (97 atoms): 4,840 s on 16 vCPUs (AMD EPYC).", "HSE06 relaxation and displacements, in VASP, in the small cell (97 atoms): 901 s on 32 vCPUs (AMD EPYC).", "PBEsol relaxation and displacements, in VASP, in the small cell (97 atoms): 256 s on 16 vCPUs (AMD EPYC).", "RPBE relaxation and displacements, in VASP, in the small cell (97 atoms): 234 s on 16 vCPUs (AMD EPYC).", "r²SCAN single point at another spin, in VASP, in the small cell (97 atoms): 97 s on 16 vCPUs (AMD EPYC)."]}